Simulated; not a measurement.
{"property": "local vibrational modes of a defect", "host": "zinc-blende GaAs", "formula": "GaAs", "defect": "an interstitial N", "symbol": "N_i", "charge": "-1", "space_group_of_the_host": "F-43m", "series": ["Local modes of an interstitial atom in zinc-blende GaAs", "Local modes of N_i in zinc-blende GaAs, by charge", "Local modes of N_i(-1) across hosts"], "method": "Every value is calculated by DFT, and not measured, in the plane-wave PAW program VASP 6.6.1, and is in the meta-GGA r²SCAN unless it's under another method's name. The cell has 64 sites, on the lattice of r²SCAN in our DFT code, with a shifted 2×2×2 k-mesh, a cutoff of 500 eV and the PAW files As_GW, Ga_d_GW and N_GW_new. Its charge has a uniform background, and its forces no correction for that. Each run began with a rough one in PBEsol, from neutral atoms, whose mismatch in charge can set off a BRMIX warning there. The form and spin that it starts from were the lowest at this charge in HSE06, in a search of many sites, shapes and spins in our DFT code, in which this charge is stable for some Fermi levels. That leaves out states whose carrier spreads into the host's bands. Such a search misses a lower form in about 4% of cases. r²SCAN relaxed that start, and moved the light atom (N#1) by ±0.02 Å along three axes. The other force constants began as the perfect supercell's in r²SCAN, with guessed springs for new bonds. Those that a local mode needs were then calculated, by further moves along it, until at least 95% of it lay along calculated moves. That analysis is by our own code. To compare methods, r²SCAN, the screened hybrid HSE06 and the GGAs PBEsol and RPBE were each set to relax the defect in a cell of 64 sites with one k-point, and to move it there along the highest of those modes, up to three (only the highest of a degenerate set), allowing for a small change in their shape. All keep that one lattice. Each method's own would change its values. There is no dispersion term, spin–orbit coupling, temperature or zero-point expansion of the lattice.", "lab_check": "For modes of heavier atoms, r²SCAN passed a check against 45 measured lines in semiconductors, with none in an oxide. It found no mode for one. Its harmonic values of the rest were 2.0% off on average and 9% at worst, and its changes between defects in one host were 8% off, with the right sign in 269 of the 270 that were over 3%. HSE06 was about 2% off, and PBEsol and RPBE 3 to 4% too low. Over both H and heavier atoms, 45 isotope shifts were 4.6% off. Most of the measured lines were read in abstracts, reviews and tables, and no mode in a gap of the host's bands was among them.", "known_error": "No larger cell was tried in this host. In silicon, a cell of this size with this k-mesh mostly gave wavenumbers up to 3% lower than one of 216 sites, and another structure for H beside Pt or Ag. Harder PAW files at 950 eV changed 115 defects' modes by 0.5% on average and 7% at most. Moving every atom changed three defects' by at most 0.2%. A mode near a band's edge can count as local in one cell and not in another, and one can be missed if it's weakly localised, above all in a gap, or if it lies mostly on a displaced neighbour. Under 1,000 cm⁻¹ HSE06's values, which come from its forces, are now and then rough. ", "definitions": "A local mode here lies outside the perfect crystal's phonon bands (over 1% above their top, or in a gap and 2.5% clear of them), and has at least 30% of its kinetic energy on the light atoms and their neighbours. The defect's other atoms may have modes of their own, which are given apart, and only where they were calculated and lie over 2% above the bands. The point group is that of the atoms within about 3 Å of the defect, to 0.05 Å. Modes that it makes degenerate are given as one, at their mean, since the cell's shape and its k-points can split them, and can lower the point group too. Wavenumbers are harmonic unless they're called anharmonic, and are for each element's commonest isotope. Whether a mode shows in infrared absorption or Raman scattering isn't calculated. A light atom's force constants and own wavenumbers are with every other atom held, along its three principal axes, and aren't lines of a spectrum. Its quartiles are those of the wavenumbers among which its kinetic energy along that axis is shared once all atoms move. Inside the host's bands these are rough, since they rest mostly on the perfect crystal's force constants, and are no sharp lines. A small v is a vacancy.", "structure_in_r²SCAN": {"shape": "One N lies between the sites, with 1 As at 1.84 Å and 2 Ga at 1.86 to 1.90 Å. Of the host's other atoms, these have drawn apart: Ga–As from 2.45 to 3.26 Å.", "point_group": "Cs", "atoms_Å": {"N#1": "0.000 0.000 0.000", "As#2": "1.746 0.414 0.408", "Ga#3": "-0.492 -1.261 -1.269", "Ga#4": "-0.579 1.285 1.278"}, "largest_force_left_eV/Å": 0.006}, "electrons_in_r²SCAN": {"net_spin_μB": 0, "least_gap_within_one_spin_at_the_k_point_eV": 1.12, "energies_of_other_net_spins_above_it_unrelaxed_with_64_sites_and_one_k_point_eV": {"2 μB": 1.26}}, "top_of_the_host's_phonon_bands_in_r²SCAN": "285 cm⁻¹, from the force constants of a perfect cell of 216 sites. Those lack the long-range field of the longest longitudinal optical waves, which may lie higher, or in a gap. Without that field a gap among the optical bands can also close, and a mode in it then isn't listed.", "local_modes": [{"r²SCAN_wavenumber_cm⁻¹": 810, "degeneracy": 1, "lies": "184% above the host's phonon bands", "shares_of_its_kinetic_energy": {"N#1": 0.91, "As#2": 0.04, "Ga#3": 0.04}, "moves_for_a_longest_of_1": {"N#1": "0.46 0.63 0.63", "As#2": "-0.09 -0.02 -0.02", "Ga#3": "-0.02 -0.06 -0.06", "Ga#4": "0.03 -0.04 -0.04"}, "changes_of_bonds_with_those_moves": {"N#1–As#2": -0.8, "N#1–Ga#3": 1.07, "N#1–Ga#4": -0.77}, "direction_of_N#1's_move": "8° from a ⟨111⟩ direction", "isotopes_in_r²SCAN": [{"change": "¹⁵N in place of ¹⁴N at N#1", "wavenumber_cm⁻¹": 785, "shift_cm⁻¹": -24.8}], "by_method_with_64_sites_and_one_k_point_cm⁻¹": {"r²SCAN": 818, "HSE06": 823, "PBEsol": 780, "RPBE": 768}, "methods'_range_as_%_of_their_mean": 6.9}, {"r²SCAN_wavenumber_cm⁻¹": 623, "degeneracy": 1, "lies": "119% above the host's phonon bands", "shares_of_its_kinetic_energy": {"N#1": 0.88, "As#2": 0.07, "Ga#4": 0.04}, "moves_for_a_longest_of_1": {"N#1": "-0.88 0.33 0.33", "As#2": "0.12 0.02 0.02", "Ga#4": "0.04 -0.06 -0.06"}, "changes_of_bonds_with_those_moves": {"N#1–As#2": 0.81, "N#1–Ga#3": 0.26, "N#1–Ga#4": -0.8}, "direction_of_N#1's_move": "27° from a ⟨111⟩ direction", "isotopes_in_r²SCAN": [{"change": "¹⁵N in place of ¹⁴N at N#1", "wavenumber_cm⁻¹": 605, "shift_cm⁻¹": -18.6}], "by_method_with_64_sites_and_one_k_point_cm⁻¹": {"r²SCAN": 599, "HSE06": 624, "PBEsol": 605, "RPBE": 599}, "methods'_range_as_%_of_their_mean": 4.3}, {"r²SCAN_wavenumber_cm⁻¹": 301, "degeneracy": 1, "lies": "5% above the host's phonon bands, but so near them that the longest longitudinal optical waves, which the cell lacks, may reach it", "motion": "It's mostly a motion of other atoms, with under a tenth of its kinetic energy on N#1.", "shares_of_its_kinetic_energy": {"Ga#3": 0.36, "Ga#4": 0.26, "As#2": 0.17}, "moves_for_a_longest_of_1": {"N#1": "0.30 -0.02 0.00", "As#2": "0.67 0.00 0.01", "Ga#3": "-0.35 -0.65 -0.67", "Ga#4": "-0.47 0.52 0.48"}, "changes_of_bonds_with_those_moves": {"N#1–As#2": 0.35, "N#1–Ga#3": 1.07, "N#1–Ga#4": 0.92}, "by_method_with_64_sites_and_one_k_point_cm⁻¹": {"r²SCAN": 303, "HSE06": 307, "PBEsol": 295, "RPBE": 299}, "methods'_range_as_%_of_their_mean": 3.9}], "light_atoms_in_r²SCAN": [{"atom": "N#1", "neighbours_Å": {"As#2": 1.84, "Ga#3": 1.855, "Ga#4": 1.903}, "principal_axes": [{"axis": "-0.44 -0.63 -0.64", "force_constant_eV/Å²": 30.7, "own_wavenumber_cm⁻¹": 772, "quartiles_cm⁻¹": [810, 810, 810]}, {"axis": "-0.90 0.31 0.31", "force_constant_eV/Å²": 17.8, "own_wavenumber_cm⁻¹": 588, "quartiles_cm⁻¹": [620, 620, 620]}, {"axis": "0.00 -0.71 0.71", "force_constant_eV/Å²": 1.0, "own_wavenumber_cm⁻¹": 139, "quartiles_cm⁻¹": [130, 140, 140]}]}], "bonds_by_method_with_64_sites_and_one_k_point_Å": {"N#1–As#2": {"r²SCAN": 1.84, "HSE06": 1.84, "PBEsol": 1.855, "RPBE": 1.866}}, "host_crystal": {"primitive_cell_Å": ["2.8340 -2.8341 0.0000", "-2.8340 0.0000 -2.8340", "2.8340 2.8341 0.0000"], "supercell_matrices": {"64 sites": [[2, 4, 2], [2, 0, 2], [2, 0, -2]]}}, "run_times": ["r²SCAN relaxation, force constants and local modes, in VASP, in the small cell, on a 2×2×2 k-mesh (65 atoms): 4,005 s on 32 vCPUs (AMD EPYC).", "r²SCAN relaxation and displacements, in VASP, in the small cell (65 atoms): 1,785 s on 16 vCPUs (Intel Xeon).", "HSE06 relaxation and displacements, in VASP, in the small cell (65 atoms): 2,671 s on 32 vCPUs (Intel Xeon).", "PBEsol relaxation and displacements, in VASP, in the small cell (65 atoms): 745 s on 16 vCPUs (AMD EPYC).", "RPBE relaxation and displacements, in VASP, in the small cell (65 atoms): 795 s on 16 vCPUs (AMD EPYC).", "r²SCAN single point at another spin, in VASP, in the small cell (65 atoms): 172 s on 32 vCPUs (Intel Xeon)."]}